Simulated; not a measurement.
{"formula": "Ni5Ga3", "space_group": "Pbam", "property": "orbital make-up of the electronic states", "method": {"name": "r²SCAN, with Löwdin's projections of the states", "program": "our DFT code", "known_error": "In our tests on 61 crystals, our DFT code and VASP agreed within 0.05 eV on a centre and 1 point on a share nine times in ten, but another choice of orbitals often changes a share by 10 to 60% of itself, and typically moves a centre by 0.1 eV, or by 0.3 for an early metal's d and 0.7 for a metal's p."}, "notes": ["Our DFT code projects the states on free atoms' orbitals, made orthogonal by Löwdin's method, and our own script averages over energy, so counts and shares are approximate.", "A shell's centre is the mean energy of the middle 80% of its filled states, over all its element's atoms, and its marks are the means around their 10% and 90% points. Its count includes its share of the bonds, so a formally empty shell has one too.", "Energies are from the Fermi level, and states are counted down to −12 eV, or −17 for Ga 4s and Ga 4p. A shell may have gaps between its marks, so its centre is a mean and needn't be a level. Weight in a distant band can pull a mark far out, and the centre too.", "Densities of states are of both spins, and are converged to about 5%, except beside narrow peaks and in dips. Those at the Fermi level are averaged over about 0.1 eV, so beside a steep edge they take in its tail.", "The rest of the states lies in shells that aren't named, such as most elements' outer s, or in no orbital, as between the atoms. Most metals' empty p shells aren't projected on, so their neighbours' counts and shares take in part of that weight."], "values": {"filled_shells": {"Ni 3d": {"electrons_per_atom": 8.9, "centre_eV": -2.14, "lower_mark_eV": -3.9, "upper_mark_eV": -1.0}, "Ga 4s": {"electrons_per_atom": 1.2, "centre_eV": -7.72, "lower_mark_eV": -10.7, "upper_mark_eV": -3.5}, "Ga 4p": {"electrons_per_atom": 2.5, "centre_eV": -4.62, "lower_mark_eV": -8.8, "upper_mark_eV": -1.7}}, "states_at_the_fermi_level_per_eV_per_atom": 0.53, "mean_states_per_eV_per_atom_in_ranges_from_the_fermi_level": {"−1.5 to 0 eV": 1.22, "−0.3 to 0 eV": 0.29, "0 to 0.3 eV": 0.61, "0 to 1.5 eV": 0.39}, "shares_at_the_fermi_level_percent": {"Ni 3d": 74, "Ga 4p": 19, "Ga 4s": 2, "the rest": 5}, "states_at_the_fermi_level_per_eV_per_atom_of_its_element": {"Ni 3d": 0.63, "Ga 4s": 0.028, "Ga 4p": 0.27}}, "structure": {"cell": {"a": 4.998, "b": 9.887, "c": 3.722}, "sites": [["Ni", "2a", 0, 0, 0], ["Ni", "4g", 0.0631, 0.2546, 0], ["Ni", "4h", 0.2022, 0.6122, 0.5], ["Ga", "2c", 0, 0.5, 0], ["Ga", "4h", 0.1838, 0.8593, 0.5]], "relaxed_in": "r²SCAN", "starting_structure": "a guess, made by putting other elements into another crystal's structure, and relaxing or resizing it with learned potentials"}, "ground_state": {"method": "r²SCAN", "program": "our DFT code", "energy_above_hull_meV_per_atom": 0, "magnetic_order": "none"}, "notes_on_the_results": {"notes": ["Within 1.5 eV of the Fermi level the density of states, per eV and atom and averaged over about 0.1 eV, is highest (2.89) at the lower end of that range. Within 1.5 eV of the Fermi level it is lowest (0.21) at −0.30 eV."]}, "run_times": {"this_property": ["Our DFT code, r²SCAN single point with density of states (16 atoms, 280 k-points, 1,638-point k-mesh for the density of states): 63 s on 16 vCPUs (Intel Xeon)."]}}